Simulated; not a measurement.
{"material": "R-3 MgPdF₆(01-12) on P6₃mc AlN(11-20)", "family": "junctions of semiconductors and insulators", "design": {"substrate": "AlN", "film": "MgPdF6", "fit": 1}, "method": "One abrupt interface between two stoichiometric slabs in vacuum, at 0 K, with the film strained to the substrate. Indices are on the axes of each space group's standard setting. Each crystal was relaxed beforehand in r²SCAN+rVV10 in VASP. The learned potential PET-MAD ranked its faces and endings, and with D3 chose the arrangement, and but for magnetic metals and some other magnets set the film's thinning and inner displacements and each slab's far face, which DFT holds as they are. r²SCAN+rVV10 in our DFT code (PAW, 480 eV, dipole correction) relaxed up to 6 Å on each side of the interface, and the same atoms of each slab alone, for up to three pairs of endings. The values are those of the pair with the highest work of separation less the cost of its two cuts, which is the potential's less what the bare slabs gain in DFT. Band edges are those of the unstrained bulk crystals in HSE06, plus any spin–orbit shift from r²SCAN in VASP, lined up by the atoms' potentials in each slab's middle, and followed to the interface along any field there.", "check_against_measurements": {"summary": "The valence offsets were compared with published measurements on 103 pairs, whatever face was measured, and the conduction offsets on 40, many of them derived from measured gaps. They were 0.91 and 0.93 eV off (root mean square). Half of the valence offsets were within 0.38 eV, but 19 missed by over 1 eV, and the worst by 3.9 eV. Sorted afterwards, those with a face that is said to be made neutral by a partly filled plane, or with a warning of a field, did no better than predicting no change, and those with a gap of over 6 eV were about 1.2 eV off. The work and the dipole are unchecked. About a fifth of the library was added after this comparison: most of its magnets, ordered alloys and semimetals, every crystal of over 24 atoms, and those with Pr, Nd or a noble gas.", "properties": {"valence offset": {"bar": "missed, with a mean error in a change of 0.92 eV, against a bar of 0.35 and 1.76 for predicting no change", "least_change_taken_as_resolved": "0.95 eV"}, "conduction offset": {"bar": "missed, with a mean error in a change of 0.70 eV, against a bar of 0.35 and 1.42 for predicting no change", "least_change_taken_as_resolved": "0.95 eV"}}}, "known_limit": "Our DFT code often warns that a k-mesh, which is shifted off Γ, lacks the crystal's symmetry. For 107 bulk crystals with that warning, the HSE06 gaps were within 0.1 eV of VASP's. Its effect on the slabs is untested.", "warnings": ["Nothing tests how far the two crystals would react in time, or whether this interface could be grown. Other faces, endings or oxygen contents can give very different values."], "caution": "Some of these results are doubtful; see the notes after them.", "substrate": {"formula": "AlN", "space_group": "P6_3mc", "lattice_lengths_A": [3.102, 3.102, 4.972], "face": "(11-20)", "cells_in_the_ending": 1, "outer_planes_before_relaxing": "Al₂N₂, Al₂N₂ at 1.6 Å", "on_the_relaxed_bare_face": "each element's outermost atom lies at a depth of 0.0 Å for N and 0.2 Å for Al", "hse06_gap_eV": 5.64, "r2scan_rvv10_gap_without_spin_orbit_coupling_eV": 4.88, "spin_orbit_coupling_included": false, "bare_ionisation_energy_eV": 6.85, "bare_electron_affinity_eV": 1.2}, "film": {"formula": "MgPdF6", "space_group": "R-3", "lattice_lengths_A": [4.859, 4.859, 13.521], "face": "(01-12)", "cells_in_the_ending": 1, "outer_planes_before_relaxing": "F, F₂ at 1.2 Å, MgPd at 1.8 Å, F₂ at 2.3 Å (the cut goes through a plane of F₂, and leaves it partly filled, with F)", "on_the_relaxed_bare_face": "each element's outermost atom lies at a depth of 0.0 Å for F, 1.7 Å for Pd and 1.9 Å for Mg", "note": "The lattice lengths are the unstrained crystal's, and the bare levels the strained film's.", "hse06_gap_eV": 4.24, "r2scan_rvv10_gap_without_spin_orbit_coupling_eV": 2.47, "spin_orbit_coupling_included": true, "bare_ionisation_energy_eV": 10.94, "bare_electron_affinity_eV": 6.71}, "fit": "1 cell of MgPdF₆(01-12) on 1 of AlN(11-20), with [2-1-10] along [0001], in 26.7 Å² and 96 atoms; the film is strained by +2.3% and +1.2% in the plane and −0.1% along its normal", "values": {"valence_offset_eV": -1.85, "conduction_offset_eV": -3.26, "work_of_separation_J_per_m2": 2.05, "shortest_distance_across_A": 1.72, "interface_dipole_eV": 2.25, "alignment": "staggered (type II), with the lower conduction edge in MgPdF₆ and the higher valence edge in AlN"}, "standard_errors": {}, "definitions": {"valence_offset_eV": "The film's valence edge less the substrate's.", "conduction_offset_eV": "The film's conduction edge less the substrate's.", "work_of_separation_J_per_m2": "The energy to part the interface into two relaxed slabs, with the film still strained.", "shortest_distance_across_A": "The shortest distance between an atom of the substrate and one of the film.", "interface_dipole_eV": "How far joining raises the film's levels against the substrate's, from where a common vacuum level puts them."}, "search": ["the learned potential PET-MAD, with D3's dispersion, relaxed 32 placings, and has a work of separation of 2.28 J/m² for this one", "AlN ends, before relaxing and in one cell of its face, in Al₂N₂, Al₂N₂ at 1.6 Å", "MgPdF₆ ends, before relaxing and in one cell of its face, in F, F₂ at 1.2 Å, MgPd at 1.8 Å, F₂ at 2.3 Å (the cut goes through a plane of F₂, and leaves it partly filled, with F)"], "other_endings": [], "bonding": "shortest distance across 1.72 Å (F–Al, the film's atom first); contacts within 1.17 times their covalent radii and 0.7 Å of both atoms' shortest: F–Al 11.2 per nm² at 1.72–1.83 Å", "structure": {"cell_A": [[4.972, 0.0, 0.0], [0.0, 5.372, 0.0], [0.0, 0.0, 53.76]], "symbols": "Al Al N N Al Al N N Al Al N N Al Al N N Al Al N N Al Al N N Al Al N N Al Al N N Al Al N N Al Al N N Al Al N N Al Al N N F F F Mg Pd F F F F F F Mg Pd F F F F F F Mg Pd F F F F F F Mg Pd F F F F F F Mg Pd F F F F F F Mg Pd F F F", "substrate_atoms": 48, "positions_from_the_learned_potential_A": [[4.87, 0.73, 7.14], [2.38, 4.64, 7.13], [3.11, 0.9, 6.96], [0.62, 4.48, 6.97], [0.0, 3.57, 8.45], [2.49, 1.8, 8.45], [3.08, 3.58, 8.48], [0.59, 1.79, 8.49], [4.96, 0.89, 10.06], [2.48, 4.48, 10.06], [3.06, 0.91, 10.04], [0.58, 4.47, 10.04], [4.96, 3.58, 11.59], [2.48, 1.79, 11.6], [3.07, 3.58, 11.59], [0.58, 1.79, 11.59], [4.96, 0.9, 13.14], [2.48, 4.48, 13.14], [3.07, 0.9, 13.14], [0.58, 4.48, 13.14], [4.96, 3.58, 14.69], [2.48, 1.79, 14.69], [3.07, 3.58, 14.69], [0.58, 1.79, 14.69], [4.96, 0.9, 16.24], [2.48, 4.48, 16.24], [3.07, 0.9, 16.24], [0.58, 4.48, 16.24], [4.96, 3.58, 17.79], [2.48, 1.79, 17.79], [3.07, 3.58, 17.79], [0.58, 1.79, 17.79], [4.96, 0.89, 19.35], [2.48, 4.49, 19.34], [3.07, 0.9, 19.34], [0.58, 4.48, 19.34], [0.01, 3.57, 20.9], [2.5, 1.78, 20.95], [3.08, 3.57, 20.84], [0.6, 1.78, 20.87], [0.02, 0.87, 22.45], [2.51, 4.47, 22.42], [3.11, 0.86, 22.45], [0.63, 4.48, 22.43], [0.07, 3.51, 23.95], [2.54, 1.71, 24.27], [3.23, 3.32, 23.65], [0.76, 1.82, 23.82], [1.72, 0.92, 46.8], [4.49, 0.05, 45.55], [0.13, 2.72, 45.56], [3.62, 3.81, 44.86], [1.06, 1.1, 45.06], [1.96, 4.84, 44.58], [2.6, 2.16, 44.6], [0.37, 1.28, 43.23], [4.34, 3.96, 43.09], [2.04, 3.16, 41.91], [2.71, 0.42, 41.88], [1.08, 1.47, 41.39], [3.58, 4.16, 41.35], [4.44, 2.54, 40.84], [0.17, 5.13, 40.83], [2.84, 4.38, 39.59], [1.81, 1.7, 39.54], [4.49, 0.94, 38.31], [0.22, 3.55, 38.29], [3.57, 4.6, 37.78], [1.08, 1.91, 37.79], [1.96, 0.29, 37.27], [2.65, 2.88, 37.26], [0.36, 2.13, 36.03], [4.3, 4.82, 35.98], [2.0, 4.06, 34.74], [2.7, 1.3, 34.72], [1.08, 2.35, 34.22], [3.57, 5.03, 34.22], [4.44, 3.41, 33.71], [0.17, 0.63, 33.69], [2.84, 5.25, 32.46], [1.81, 2.57, 32.41], [4.49, 1.81, 31.17], [0.22, 4.42, 31.16], [3.57, 0.1, 30.66], [1.08, 2.79, 30.65], [1.97, 1.18, 30.08], [2.64, 3.78, 30.11], [0.38, 2.97, 28.85], [4.32, 0.3, 28.88], [2.13, 4.65, 27.6], [2.55, 2.44, 25.95], [1.13, 3.12, 27.06], [3.66, 0.36, 27.08], [0.42, 4.13, 25.51], [0.18, 1.51, 26.55], [3.11, 0.25, 25.1]], "relaxed_positions_A": [[4.87, 0.73, 7.14], [2.38, 4.64, 7.13], [3.11, 0.9, 6.96], [0.62, 4.48, 6.97], [0.0, 3.57, 8.45], [2.49, 1.8, 8.45], [3.08, 3.58, 8.48], [0.59, 1.79, 8.49], [4.96, 0.89, 10.06], [2.48, 4.48, 10.06], [3.06, 0.91, 10.04], [0.58, 4.47, 10.04], [4.96, 3.58, 11.59], [2.48, 1.79, 11.6], [3.07, 3.58, 11.59], [0.58, 1.79, 11.59], [4.96, 0.9, 13.14], [2.48, 4.48, 13.14], [3.07, 0.9, 13.14], [0.58, 4.48, 13.14], [4.96, 3.58, 14.69], [2.48, 1.79, 14.69], [3.07, 3.58, 14.69], [0.58, 1.79, 14.69], [4.96, 0.9, 16.24], [2.48, 4.48, 16.24], [3.07, 0.9, 16.24], [0.58, 4.48, 16.24], [4.96, 3.58, 17.79], [2.48, 1.79, 17.79], [3.07, 3.58, 17.79], [0.58, 1.79, 17.79], [4.97, 0.89, 19.35], [2.48, 4.49, 19.33], [3.07, 0.9, 19.35], [0.58, 4.48, 19.34], [0.01, 3.57, 20.9], [2.49, 1.79, 20.93], [3.09, 3.58, 20.86], [0.59, 1.78, 20.89], [0.01, 0.87, 22.46], [2.48, 4.47, 22.42], [3.1, 0.88, 22.48], [0.62, 4.47, 22.45], [0.04, 3.5, 23.95], [2.49, 1.7, 24.28], [3.2, 3.29, 23.65], [0.71, 1.8, 23.87], [1.71, 0.92, 46.81], [4.48, 0.04, 45.57], [0.12, 2.71, 45.57], [3.61, 3.81, 44.87], [1.05, 1.09, 45.08], [1.96, 4.83, 44.59], [2.59, 2.15, 44.61], [0.37, 1.28, 43.24], [4.34, 3.95, 43.1], [2.03, 3.15, 41.92], [2.71, 0.42, 41.89], [1.07, 1.46, 41.4], [3.57, 4.16, 41.36], [4.44, 2.53, 40.86], [0.16, 5.13, 40.84], [2.83, 4.37, 39.61], [1.8, 1.69, 39.56], [4.48, 0.93, 38.32], [0.21, 3.54, 38.3], [3.56, 4.59, 37.8], [1.08, 1.91, 37.8], [1.95, 0.28, 37.29], [2.65, 2.88, 37.27], [0.35, 2.12, 36.04], [4.29, 4.82, 35.99], [1.99, 4.05, 34.75], [2.7, 1.29, 34.74], [1.08, 2.34, 34.23], [3.56, 5.03, 34.23], [4.44, 3.4, 33.72], [0.16, 0.63, 33.7], [2.83, 5.24, 32.47], [1.8, 2.56, 32.42], [4.48, 1.8, 31.18], [0.21, 4.41, 31.17], [3.56, 0.1, 30.65], [1.07, 2.78, 30.66], [1.95, 1.17, 30.11], [2.63, 3.76, 30.14], [0.37, 2.97, 28.87], [4.31, 0.31, 28.89], [2.12, 4.63, 27.62], [2.54, 2.46, 25.95], [1.11, 3.12, 27.07], [3.64, 0.34, 27.08], [0.39, 4.13, 25.51], [0.16, 1.51, 26.59], [3.06, 0.24, 25.12]], "largest_force_eV_per_A": 0.051}, "notes_on_the_results": {"warnings": ["MgPdF₆'s bare levels, and so the dipole, are those of its partly filled plane, and may be far from a real surface's. So may the line-up, where the crystals hardly bond.", "The joined cell has next to no gap in r²SCAN, so the offsets depend on how the states there are filled.", "The joined cell has rearranged, moving an atom of F in MgPdF₆ by 1.7 Å, and another search could end elsewhere.", "The crystals have begun to react or mix, and the values include that. These atoms have lost at least half of their shortest bonds to their own crystal, and are bonded to the other: 2 F of MgPdF₆ (from Pd to Al)."]}, "run_times": ["structure search with the learned potential PET-MAD and D3 (96 atoms): 173 s on 16 vCPUs (AMD EPYC).", "r²SCAN+rVV10 potentials and edges of a bulk crystal in our DFT code, 2 runs (4 to 8 atoms): 4 to 14 s each on 16 vCPUs (AMD EPYC, Intel Xeon).", "HSE06 band edges of a bulk crystal in our DFT code, 2 runs (4 to 8 atoms): 8 to 21 s each on 16 vCPUs (Intel Xeon).", "r²SCAN+rVV10 relaxation of a slab in our DFT code, 3 runs (48 to 96 atoms): 25 to 272 s each on 16 vCPUs (AMD EPYC, Intel Xeon).", "r²SCAN+rVV10 single point of a slab in our DFT code, 3 runs (48 to 96 atoms): 10 to 122 s each on 16 vCPUs (AMD EPYC, Intel Xeon)."]}